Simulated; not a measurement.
{"property": "segregation of a dopant, solute or vacancy to a planar fault", "host": "Al3Sc", "host_structure": "L1₂", "fault": "superlattice intrinsic stacking fault on (1 1 1), with a shift of 1/3[-1 -1 2]", "guest": "Ge on a site of Sc", "series": ["Guests on sites of Sc at the superlattice intrinsic stacking fault on (1 1 1), with a shift of 1/3[-1 -1 2] in L1₂ Al3Sc"], "definition": "A segregation energy is that of the cell with the guest at a site, less that with it at the reference, 10.6 Å from the fault's middle. A negative one means that the fault binds the guest.", "method": "r²SCAN, with plane waves and PAW, in a fixed periodic cell of 120 sites, in which the faults lie 24 Å apart and the guest 10.0 Å from its images. The learned potential PET-MAD, which knows no charge, relaxed 15 starts, with the guest or its neighbours pushed off each site. r²SCAN relaxed every atom, from each ideal site, keeping each start's symmetry. The plane waves faded out smoothly about a cutoff of 360 eV, with Gaussian smearing of 0.2 eV, and energies are taken to zero width. It was relaxed on 3×3×1 k-points, and its energy is on 7×7×2. The DFT code's search for lower electronic states ran on each final structure, on the coarser mesh, and included magnetic ones. PBEsol and RPBE repeated the main sites as single points on r²SCAN's structures, at 300 and 300 eV. The structures were scaled by 0.996 for PBEsol and 1.013 for RPBE, which brings the pure host to that functional's own volume. There is no spin–orbit coupling, and no vibration or temperature. Neighbours are listed out to 3.53 Å, or to 1.22 times the nearest one's distance if that is more.", "known_errors": "These segregation energies haven't been checked against measurements. Wider or longer cells, or denser k-meshes, moved the energies of ten substitutional solutes in nonmagnetic elemental metals by 0.005 eV (5%) on average, and at most by 0.02. Larger cells weren't tried in compounds. A search with three times the starts and no symmetry changed one of 13 cases drawn at random, none of them an interstitial, by over 0.01 eV. That was Ni in TiN, by 0.06, which can leave its site in several directions. A metal's expansion is an estimate, corrected by the finer mesh's stress and a guessed stiffness, and can differ by 0.05 Å from its relaxed structure's.", "segregation_energy_on_the_site_nearest_the_fault's_middle_eV": {"r2SCAN": -0.422, "PBEsol": -0.392, "RPBE": -0.347}, "agreement": "The methods agree on the sign. They span 0.075, or 19% of their mean size.", "sites": [{"height_ang": 1.14, "segregation_energy_eV": {"r2SCAN": -0.422, "PBEsol": -0.392, "RPBE": -0.347}, "r2SCAN": {"without_the_guest": {"neighbours_ang": "9 Al at 2.891, 3 Al at 2.910", "bader_charge_e": 1.28}, "neighbours_ang": "1 Al at 2.763, 2 Al at 2.777, 2 Al at 2.843, 2 Al at 2.858, 2 Al at 2.873, 1 Al at 2.911, 2 Al at 2.930", "move_off_the_site_ang": 0.12, "bader_charge_e": -0.95, "segregation_on_the_coarser_mesh_eV": -0.425}}, {"height_ang": 3.5, "segregation_energy_eV": {"r2SCAN": -0.239, "PBEsol": -0.226, "RPBE": -0.208}, "r2SCAN": {"without_the_guest": {"neighbours_ang": "9 Al at 2.891, 3 Al at 2.919", "bader_charge_e": 1.26}, "neighbours_ang": "2 Al at 2.683, 2 Al at 2.715, 1 Al at 2.833, 2 Al at 2.869, 1 Al at 2.928, 2 Al at 3.033, 2 Al at 3.070", "move_off_the_site_ang": 0.3, "bader_charge_e": -1.18, "segregation_on_the_coarser_mesh_eV": -0.272}}, {"height_ang": 5.85, "segregation_energy_eV": {"r2SCAN": -0.021}, "r2SCAN": {"without_the_guest": {"neighbours_ang": "3 Al at 2.881, 6 Al at 2.890, 3 Al at 2.902", "bader_charge_e": 1.26}, "neighbours_ang": "1 Al at 2.737, 2 Al at 2.767, 2 Al at 2.827, 2 Al at 2.857, 2 Al at 2.887, 2 Al at 2.953, 1 Al at 2.986", "move_off_the_site_ang": 0.18, "bader_charge_e": -0.91, "segregation_on_the_coarser_mesh_eV": -0.022}}, {"height_ang": 8.22, "segregation_energy_eV": {"r2SCAN": -0.011}, "r2SCAN": {"without_the_guest": {"neighbours_ang": "12 Al at 2.891", "bader_charge_e": 1.26}, "neighbours_ang": "2 Al at 2.674, 2 Al at 2.709, 1 Al at 2.822, 2 Al at 2.869, 1 Al at 2.921, 2 Al at 3.032, 2 Al at 3.089", "move_off_the_site_ang": 0.32, "bader_charge_e": -1.16, "segregation_on_the_coarser_mesh_eV": -0.037}}, {"height_ang": 10.58, "role": "the reference", "stands_at_eV": 0.0, "r2SCAN": {"without_the_guest": {"neighbours_ang": "12 Al at 2.891", "bader_charge_e": 1.26}, "neighbours_ang": "1 Al at 2.711, 2 Al at 2.778, 2 Al at 2.789, 2 Al at 2.859, 4 Al at 2.945, 1 Al at 3.027", "move_off_the_site_ang": 0.19, "bader_charge_e": -0.93}}], "change_in_the_fault's_energy_for_each_percent_of_those_sites_mJ_per_m2": {"about": "It's an estimate for dilute guests spread at random, with no segregation. One part sums the energies on the 6 atomic planes of Sc nearest the fault, and is uncertain by about 0.4, from the reference alone. The other is from the fault's own stress, as each per cent changes the lattice by +0.008%, taken as alike along all axes.", "r2SCAN": -7.8, "its_parts": {"from_the_sites": -7.6, "from_the_lattice": -0.3}}, "relaxation_volume_at_the_reference_from_the_cell's_pressure_r2SCAN_ang3": 1.6, "clean_fault_r2SCAN": {"energy_mJ_per_m2": 224, "expansion_along_the_normal_ang": -0.08, "volume_for_each_site_ang3": 17.03}, "perfect_crystal_r2SCAN": {"space_group": "Pm-3m (221)", "unstrained_cell_to_which_the_indices_refer": {"a_ang": 4.087, "b_ang": 4.087, "c_ang": 4.087, "alpha": 90.0, "beta": 90.0, "gamma": 90.0}, "bulk_modulus_at_fixed_shape_and_sites_GPa": 94}, "structures_r2SCAN": {"about": "The atoms are those nearest the guest, in Å from it, with z along the fault's normal.", "cell_ang": [[8.669, -5.005, 0.0], [0.0, 10.01, 0.0], [-2.89, -1.668, 23.551]], "at_a_height_of_1.14_ang": ["Ge 0.000 0.000 0.000", "Al -1.416 -0.817 2.227", "Al 1.446 -0.815 2.226", "Al 0.017 1.660 2.226", "Al -1.459 -2.438 -0.094", "Al -2.841 -0.045 -0.094", "Al 1.491 -2.436 -0.095", "Al -1.364 2.509 -0.095", "Al 2.871 -0.042 -0.093", "Al 1.399 2.507 -0.093", "Al -1.436 -0.829 -2.393", "Al 1.475 -0.830 -2.392", "Al 0.018 1.692 -2.392", "Sc 0.015 -3.365 2.247", "Sc -2.906 1.696 2.247", "Sc 2.938 1.696 2.250", "Sc 0.019 -3.375 -2.423", "Sc -2.914 1.704 -2.423", "Sc 2.952 1.704 -2.425", "Sc 0.020 0.012 -4.758", "Al -4.202 -2.426 -0.086", "Al 4.236 -2.424 -0.087", "Al 0.018 4.880 -0.087", "Al -1.428 0.843 4.595", "Al 0.016 -1.659 4.595", "Al 1.460 0.843 4.595", "Al -2.861 -3.336 2.246", "Al -4.320 -0.810 2.246", "Al -1.441 4.172 2.246", "Al 2.892 -3.334 2.246"], "at_the_reference": ["Ge 0.000 0.000 0.000", "Al -1.350 -0.779 2.218", "Al -1.334 -2.431 -0.162", "Al -2.772 0.060 -0.162", "Al 1.542 -0.772 2.192", "Al 0.103 1.721 2.192", "Al 1.529 -2.410 -0.159", "Al -1.323 2.529 -0.159", "Al 2.939 0.057 -0.156", "Al 1.518 2.517 -0.156", "Al 0.100 -1.583 -2.482", "Al -1.320 0.878 -2.482", "Al 1.515 0.875 -2.470", "Sc 0.099 -3.310 2.219", "Sc -2.817 1.740 2.219", "Sc -2.819 -1.628 -2.528", "Sc 3.016 1.741 2.223", "Sc 3.016 -1.626 -2.525", "Sc 0.100 3.425 -2.525", "Al -4.234 -0.769 2.208", "Al -2.783 -3.282 2.208", "Al 0.101 -1.612 4.566", "Al -1.345 0.893 4.566", "Al -4.236 -2.445 -0.149", "Al 1.543 0.891 4.562", "Al 2.979 -3.280 2.208", "Al -1.351 4.220 2.208", "Al -4.238 2.562 -0.154", "Al 0.100 -4.951 -0.154", "Al 1.544 -4.099 -2.515"]}, "run_times": ["r²SCAN relaxation of the perfect crystal, in the DFT code (4 atoms): 14 s on 8 vCPUs (AMD EPYC).", "a search of a boundary's structures on the learned potential PET-MAD (40 atoms): 38 s on 16 vCPUs (Intel Xeon).", "r²SCAN relaxation of a fault, with single points of it and of the perfect crystal, in the DFT code (40 atoms): 290 s on 16 vCPUs (AMD EPYC).", "a search of a guest's sites and forms on the learned potential PET-MAD (120 atoms): 60 s on 16 vCPUs (AMD EPYC).", "r²SCAN runs of the wide cell without a guest, in the DFT code, 2 runs (120 atoms): 41 to 127 s each on 16 vCPUs (AMD EPYC).", "r²SCAN relaxation and single point of a guest at one site, in the DFT code, 5 runs (120 atoms): 249 to 493 s each on 16 vCPUs (AMD EPYC, Intel Xeon).", "PBEsol search for the perfect crystal's volume, in the DFT code (4 atoms): 5 s on 8 vCPUs (AMD EPYC).", "PBEsol single points on r²SCAN's structures, in the DFT code, 3 runs (120 atoms): 109 to 139 s each on 16 vCPUs (AMD EPYC).", "RPBE search for the perfect crystal's volume, in the DFT code (4 atoms): 6 s on 8 vCPUs (AMD EPYC).", "RPBE single points on r²SCAN's structures, in the DFT code, 3 runs (120 atoms): 112 to 191 s each on 16 vCPUs (AMD EPYC)."]}